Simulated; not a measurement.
{"formula": "LaRuGa", "space_group": "Pnma", "property": "Bader charges", "method": {"name": "r²SCAN, with Bader's analysis of the density", "program": "our DFT code", "known_error": "In our tests on over 100 crystals, our DFT code's and VASP's mean charges of an element differed by 0.01 e in the median, and by about 0.3 e at most, in perchlorates, where our DFT code's match a calculation with all the electrons."}, "notes": ["A Bader charge is not an oxidation state: in a salt it's usually smaller, and in an alloy it also counts how the atoms share the space.", "Our own script averages the atoms' charges, and gives any maximum of the density on a bond between two like atoms of a non-metal or metalloid to those atoms.", "Electrons between the atoms, as in an electride, count as an atom's unless the density has a maximum there."], "caution": "The crystal's structure or ground state is in some doubt; see the notes after the results.", "structure": {"cell": {"a": 7.329, "b": 4.066, "c": 8.273}, "sites": [["La", "4c", 0.0236, 0.25, 0.1917], ["Ru", "4c", 0.2785, 0.25, 0.8738], ["Ga", "4c", 0.15, 0.25, 0.5603]], "relaxed_in": "r²SCAN", "starting_structure": "a guess, made by putting other elements into a known structure and scaling its cell"}, "values": {"mean_charges_e": {"La": 1.27, "Ru": -1.17, "Ga": -0.1}, "mean_basin_volumes_Å3": {"La": 21.4, "Ru": 22.9, "Ga": 17.4}}, "ground_state": {"method": "r²SCAN", "program": "our DFT code", "energy_above_hull_meV_per_atom": 99, "magnetic_order": "none"}, "notes_on_the_results": {"notes": ["The remaining notes are on the crystal's structure and ground state.", "The crystal lies 99 meV per atom above another structure of this formula, one built by analogy with a form of LaScGa, in space group P4/nmm."]}, "run_times": {"this_property": ["Our DFT code, r²SCAN single point with Bader charges (12 atoms, 360 k-points): 11 s on 16 vCPUs (Intel Xeon)."]}}